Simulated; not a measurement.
{"series": "180° walls in monolayers of CuInP₂S₆'s type, with Cu, In and X", "what_changes": "the element X", "about": "These values are gathered from the members' own records, and the series may have further members that aren't given here. A pair of members is compared in the methods that have both. The methods disagree on it if two put it in opposite orders, each by more than any stated margin, and it's otherwise too close to tell if one is within that margin. Signs are counted likewise. A percentage is null where the mean size is within the margin. Agreement between methods doesn't show that they're right.", "quantities": [{"quantity": "the lower wall's energy in the wider stripes, in meV/Å", "methods_and_checks": ["Plane-wave PAW DFT in VASP, for free-standing layers with static nuclei, each in its method's own structure. Each layer's type of structure is assumed, and it may never have been made in that form. These walls weren't checked against measurements."], "members": [{"member": "CuInP₂Se₆", "note": "Its own record lists a doubt.", "r²SCAN+rVV10": -4.75}, {"member": "CuInP₂S₆", "r²SCAN+rVV10": -7.76, "PBEsol": -5.48, "LDA": -3.04}]}]}